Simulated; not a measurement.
{"formula": "Ba3Ga(BO3)3", "space_group": "R-3", "property": "phonon spectrum", "method": {"name": "harmonic phonons by finite displacements in r²SCAN", "program": "The DFT code for the forces and phonopy 4.13 for the interpolation, with our own scripts for the force constants and sums", "known_error": "In our tests of r²SCAN on insulators without moments, the highest optical frequency at Γ, without any longitudinal shift, was typically 1.3% from the measured one (91 crystals) and the entropy at 298 K 1.2% (62), with nine in ten within about 6 and 4%, but one soft polar mode was 30% too low."}, "notes": ["The force constants are from frozen waves at 4 distinct wavevectors, on a superlattice that is at least 15 Å across.", "The LO–TO splitting is from Born charges and ε∞ found by perturbation theory with r²SCAN.", "The optical frequencies at Γ are without the shift of the longitudinal modes.", "The sums over the modes are given whether or not the crystal survives to each temperature, and leave out anharmonicity and thermal expansion.", "An instability between the calculated wavevectors could be missed, as could a weak one to a uniform strain.", "The Debye temperature is that of a Debye spectrum with the same mean frequency, and can lie far from the usual one, which rests on the sound waves.", "The dispersion's lines are in the reciprocal axes of the conventional cell, and run from Γ up to the wave that doubles the primitive cell. A point with * is interpolated, which is least sure for the lowest branches, and can make a real mode imaginary. At ζ = 0 the longitudinal modes have their shift for that direction. Only the lowest and the highest modes are listed, and … stands for the rest.", "Wavevectors q are in the reciprocal axes of the conventional cell. After ≡ comes the shortest equivalent one.", "The remaining notes are on the crystal's structure and ground state.", "The gap in r²SCAN is typically 20 to 30% too narrow, by our tests."], "values": {"has_imaginary_modes": false, "highest_frequency_cm-1": 1323, "optical_frequencies_at_gamma_cm-1": [82, 86, 86, 86, 86, 90, 97, 108, 108, 108, 108, 125, 128, 134, 139, 139, 153, 153, 173, 173, 183, 188, 188, 197, 210, 214, 214, 218, 218, 219, 219, 224, 234, 234, 238, 238, 245, 245, 251, 251, 259, 266, 278, 278, 290, 290, 293, 306, 306, 313, 313, 335, 335, 342, 345, 400, 434, 561, 561, 565, 565, 568, 578, 602, 602, 602, 606, 614, 614, 749, 749, 754, 757, 757, 760, 912, 913, 913, 922, 922, 926, 1172, 1172, 1192, 1218, 1218, 1231, 1231, 1243, 1243, 1252, 1263, 1296], "highest_longitudinal_frequency_at_gamma_cm-1": 1309, "frequencies_at_zone_boundary_cm-1": {"q = (1/2, 0, 1/2)": [54, 60, 68, 70, 79, 91, 92, 96, 97, 99, 104, 106, 107, 115, 116, 119, 126, 128, 148, 159, 162, 165, 166, 168, 194, 201, 204, 205, 209, 211, 214, 218, 219, 225, 225, 230, 231, 235, 236, 241, 247, 258, 260, 260, 273, 278, 285, 297, 305, 312, 315, 316, 321, 324, 337, 340, 342, 356, 397, 433, 558, 559, 563, 564, 572, 577, 602, 602, 608, 611, 612, 613, 748, 752, 756, 760, 761, 761, 912, 914, 915, 920, 922, 925, 1183, 1193, 1198, 1200, 1223, 1229, 1236, 1246, 1250, 1261, 1289, 1312], "q = (0, 0, 3/2) ≡ (0, 1, 1/2)": [61, 61, 76, 79, 82, 82, 83, 90, 90, 98, 98, 113, 113, 116, 124, 124, 126, 131, 145, 145, 162, 164, 164, 181, 203, 204, 205, 205, 211, 211, 214, 219, 219, 221, 227, 227, 231, 231, 232, 232, 251, 260, 272, 272, 280, 280, 288, 289, 289, 311, 311, 322, 329, 329, 330, 330, 340, 355, 390, 434, 559, 559, 567, 567, 578, 579, 601, 601, 606, 609, 609, 612, 750, 750, 755, 761, 765, 765, 912, 913, 913, 922, 923, 923, 1186, 1186, 1199, 1199, 1212, 1222, 1232, 1232, 1272, 1272, 1281, 1305], "q = (0, 1/2, 1) ≡ (1/2, 1/2, 0)": [63, 67, 70, 71, 85, 87, 90, 92, 93, 98, 100, 105, 111, 115, 117, 122, 124, 128, 138, 143, 156, 165, 168, 180, 187, 196, 203, 204, 210, 213, 220, 221, 221, 228, 231, 233, 237, 238, 243, 243, 254, 257, 258, 264, 266, 278, 288, 290, 297, 303, 314, 315, 320, 324, 328, 335, 354, 356, 396, 432, 554, 561, 565, 568, 578, 582, 599, 603, 604, 608, 612, 613, 748, 751, 756, 760, 760, 771, 912, 912, 913, 923, 924, 927, 1173, 1175, 1194, 1207, 1215, 1224, 1236, 1240, 1251, 1275, 1282, 1316]}, "dispersion_cm-1": {"(ζ, 0, 0)": {"ζ = 0": [0, 0, 0, 82, 86, 86, 86, 88, 90, 97, 108, 108, 108, 111, 125, 128, 134, 139, 139, 153, "…", 1243, 1252, 1263, 1296, 1298], "ζ = 3/4*": [57, 66, 75, 79, 83, 88, 89, 91, 94, 96, 97, 105, 111, 116, 117, "…", 1237, 1257, 1270, 1282, 1316], "ζ = 3/2": [63, 67, 70, 71, 85, 87, 90, 92, 93, 98, 100, 105, 111, 115, 117, "…", 1240, 1251, 1275, 1282, 1316]}, "(ζ, ζ, 0)": {"ζ = 0": [0, 0, 0, 82, 86, 86, 86, 88, 90, 97, 108, 108, 108, 111, 125, 128, 134, 139, 139, 153, "…", 1243, 1252, 1263, 1296, 1298], "ζ = 1/3*": [47, 51, 75, 79, 83, 88, 88, 90, 93, 95, 100, 104, 108, 115, 118, "…", 1238, 1251, 1272, 1287, 1311], "ζ = 1/2": [63, 67, 70, 71, 85, 87, 90, 92, 93, 98, 100, 105, 111, 115, 117, "…", 1240, 1251, 1275, 1282, 1316]}, "(0, 0, ζ)": {"ζ = 0": [0, 0, 0, 82, 86, 86, 86, 86, 93, 97, 108, 108, 108, 108, 125, 132, 139, 139, 141, 153, 153, 173, 173, 183, "…", 1243, 1243, 1250, 1263, 1296, 1309], "ζ = 3/4*": [69, 69, 74, 74, 74, 88, 91, 91, 91, 101, 101, 111, 113, 113, 115, 121, 121, 125, 145, 151, 151, 165, 165, 188, "…", 1231, 1231, 1243, 1258, 1258, 1281, 1323], "ζ = 3/2": [61, 61, 76, 79, 82, 82, 83, 91, 91, 98, 98, 113, 113, 116, 124, 124, 126, 131, 145, 145, 162, 164, 164, "…", 1222, 1232, 1232, 1272, 1272, 1281, 1305]}}, "density_of_states": {"bin_width_cm-1": 100, "percent_of_modes": [11, 17, 23, 11, 1, 6, 6, 6, 0, 6, 0, 3, 9, 1]}, "mean_frequency_cm-1": 462, "mean_frequency_by_element_cm-1": {"Ba": 110, "Ga": 219, "B": 884, "O": 466}, "debye_temperature_of_the_mean_frequency_K": 886, "widest_gap_cm-1": 245, "branch_groups": [{"branches": 58, "range_cm-1": [0, 376], "kinetic_energy_percent": {"O": 53, "Ba": 31, "Ga": 10}}, {"branches": 1, "range_cm-1": [390, 402], "kinetic_energy_percent": {"O": 92}}, {"branches": 1, "range_cm-1": [431, 434], "kinetic_energy_percent": {"O": 89}}, {"branches": 6, "range_cm-1": [554, 583], "kinetic_energy_percent": {"O": 91}}, {"branches": 6, "range_cm-1": [599, 616], "kinetic_energy_percent": {"O": 90}}, {"branches": 6, "range_cm-1": [748, 771], "kinetic_energy_percent": {"B": 76, "O": 24}}, {"branches": 6, "range_cm-1": [911, 927], "kinetic_energy_percent": {"O": 99}}, {"branches": 12, "range_cm-1": [1172, 1323], "kinetic_energy_percent": {"B": 74, "O": 26}}], "zero_point_energy_meV_per_atom": 85.9, "vibrational_free_energy_meV_per_atom": {"50 K": 86, "100 K": 84, "200 K": 74, "298 K": 58, "600 K": -26, "1000 K": -188}, "vibrational_entropy_J_per_K_mol_atoms": {"50 K": 1.5, "100 K": 5.4, "200 K": 13.1, "298 K": 19.3, "600 K": 33.0, "1000 K": 44.6}, "isochoric_heat_capacity_J_per_K_mol_atoms": {"50 K": 3.3, "100 K": 8.2, "200 K": 13.9, "298 K": 17.1, "600 K": 21.7, "1000 K": 23.6}, "isochoric_specific_heat_at_298_K_J_per_g_K": 0.415, "mean_on_site_force_constant_N_per_m": {"Ba": 117, "Ga": 239, "B": 592, "O": 291}, "rms_displacement_along_one_axis_at_298_K_Å": {"Ba": 0.082, "Ga": 0.07, "B": 0.076, "O": 0.088}, "rms_displacement_along_one_axis_at_0_K_Å": {"Ba": 0.036, "Ga": 0.037, "B": 0.052, "O": 0.058}, "rms_displacement_by_axis_at_298_K_Å": {"Ba": {"c": 0.082, "perpendicular to c": 0.082}, "Ga": {"c": 0.065, "perpendicular to c": 0.072}, "B": {"c": 0.073, "perpendicular to c": 0.078}, "O": {"c": 0.083, "perpendicular to c": 0.091}}}, "structure": {"cell": {"a": 12.63, "c": 9.124}, "sites": [["Ba", "18f", 0.0381, 0.4715, 0.3025], ["Ga", "3a", 0, 0, 0], ["Ga", "3b", 0, 0, 0.5], ["B", "18f", 0.0522, 0.1762, 0.2332], ["O", "18f", 0.0144, 0.2563, 0.1903], ["O", "18f", 0.0267, 0.8881, 0.1359], ["O", "18f", 0.0458, 0.1486, 0.3815]], "relaxed_in": "r²SCAN", "starting_structure": "a guess, made by putting other elements into another crystal's structure, and relaxing or resizing it with learned potentials"}, "ground_state": {"method": "r²SCAN", "program": "dft", "energy_above_hull_meV_per_atom": 0, "magnetic_order": "none"}, "notes_on_the_results": {"notes": ["The zone's boundary is listed only where a wave doubles the cell. The softest mode there has 77% of its kinetic energy on Ba and 14% on O. Ba moves furthest."]}, "run_times": {"this_property": ["r²SCAN single point (32 atoms, 32 k-points): 26 s on 4 vCPUs (AMD EPYC).", "r²SCAN single point, 149 runs: from 8 s (32 atoms, 32 k-points) to 27 s (64 atoms, 16 k-points) on 16 vCPUs (AMD EPYC), summing to 45 min.", "r²SCAN DFPT permittivity and Born charges with their ground state (32 atoms, 3×3×3 k-mesh, further k-points of its own for the field's response): 19 s on 16 vCPUs (AMD EPYC).", "phonopy, phonon spectrum and thermal properties from given force constants (32 atoms): 9 s on 4 vCPUs (AMD EPYC).", "phonopy, phonon density of states from given force constants (32 atoms): 4 s on 4 vCPUs (AMD EPYC).", "phonopy, phonon dispersion from given force constants (32 atoms): 2 s on 4 vCPUs (AMD EPYC).", "Together these used 12 vCPU-hours."]}}